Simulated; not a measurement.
{"series": "Adsorption of compounds of Al on Ge(100)-(2×1), with one Cl on each dimer atom, beyond DFT", "what_changes": "the ligands", "about": "These values are gathered from the members' own records, and the series may have further members that aren't given here. A pair of members is compared in the methods that have both. The methods disagree on it if two put it in opposite orders, each by more than any stated margin, and it's otherwise too close to tell if one is within that margin. Signs are counted likewise. A percentage is null where the mean size is within the margin. Agreement between methods doesn't show that they're right.", "quantities": [{"quantity": "adsorption energy, in eV", "methods_and_checks": ["Plane-wave PAW DFT, with one adsorbate in a periodic slab's cell. A learned potential proposed the poses, r²SCAN+rVV10 relaxed the best, and the other functionals took its lowest structure, which they relaxed again on metals and left as it was elsewhere, so another form may be lower in them. Each value is for the lowest structure found in which the adsorbate stays whole, counted from the clean slab and the free adsorbate, and is negative for binding. A member that reacted in every start, or in effect in its lowest structure, is missing. Reactions weren't searched for and no barrier was calculated, so a member with no remark on a lower product may be only metastable too. Members can also differ in their cell, as each one's coverage shows, and unlike surfaces in their slab's thickness and in how fully they're ended. The methods beyond DFT are single points on r²SCAN+rVV10's structures. The RPA takes the whole slab and PBEsol's orbitals, and rSE adds renormalised single excitations. A CCSD(T)-corrected value is RPA+rSE's on the slab, or failing that r²SCAN+rVV10's, plus CCSD(T)'s difference from it on a capped cluster."], "members": [{"member": "AlCl3", "note": "0.8 per nm²; Al bonded to the surface's Cl at 2.53 Å, reaching below the outermost atoms; counted from the monomer, though its vapour can be largely dimers; in r²SCAN+rVV10 its class is unchecked against measurements; in RPA+rSE its class is unchecked against measurements", "RPA+rSE": -1.0, "RPA": -0.67, "r²SCAN+rVV10": -0.83, "rev-vdW-DF2": -0.68, "RPBE-D3": -0.38, "HSE06-D3": -0.98, "ωB97M-V": -1.05}, {"member": "AlMe2Cl", "note": "0.8 per nm²; Al bonded to the surface's Cl at 2.50 Å, reaching below the outermost atoms; counted from the monomer, though its vapour can be largely dimers; the search also met a lower product of a reaction, at -1.65 eV in r²SCAN+rVV10; in r²SCAN+rVV10 its class is unchecked against measurements; in RPA+rSE its class is unchecked against measurements", "RPA+rSE": -0.71, "RPA": -0.46, "r²SCAN+rVV10": -0.57, "rev-vdW-DF2": -0.48, "RPBE-D3": -0.24, "HSE06-D3": -0.69, "ωB97M-V": -0.71}, {"member": "AlMe3", "note": "0.8 per nm²; Al partly bonded to the surface's Cl at 2.81 Å; counted from the monomer, though its vapour can be largely dimers; the search also met a lower product of a reaction, at -1.80 eV in r²SCAN+rVV10; in r²SCAN+rVV10 its class is unchecked against measurements; in RPA+rSE its class is unchecked against measurements", "RPA+rSE": -0.41, "RPA": -0.28, "r²SCAN+rVV10": -0.4, "rev-vdW-DF2": -0.35, "RPBE-D3": -0.31, "HSE06-D3": -0.44, "ωB97M-V": -0.41}], "agreement": {"margin": 0.05, "all methods": {"on_each_member's_sign": {"agree": 3, "disagree": 0}, "on_each_pair's_order": {"agree": 2, "disagree": 1}}, "RPA against RPA+rSE": {"on_each_member's_sign": {"agree": 3, "disagree": 0}, "on_each_pair's_order": {"agree": 3, "disagree": 0}, "mean_difference": 0.237, "mean_absolute_difference_as_percent_of_the_mean_size": 33.5, "mean_absolute_difference_in_changes_between_members_as_percent_of_their_mean_size": 33.9}, "r²SCAN+rVV10 against RPA+rSE": {"on_each_member's_sign": {"agree": 3, "disagree": 0}, "on_each_pair's_order": {"agree": 3, "disagree": 0}, "mean_difference": 0.107, "mean_absolute_difference_as_percent_of_the_mean_size": 15.1, "mean_absolute_difference_in_changes_between_members_as_percent_of_their_mean_size": 27.1}, "rev-vdW-DF2 against RPA+rSE": {"on_each_member's_sign": {"agree": 3, "disagree": 0}, "on_each_pair's_order": {"agree": 3, "disagree": 0}, "mean_difference": 0.203, "mean_absolute_difference_as_percent_of_the_mean_size": 28.8, "mean_absolute_difference_in_changes_between_members_as_percent_of_their_mean_size": 44.1}, "RPBE-D3 against RPA+rSE": {"on_each_member's_sign": {"agree": 3, "disagree": 0}, "on_each_pair's_order": {"agree": 2, "disagree": 1}, "mean_difference": 0.397, "mean_absolute_difference_as_percent_of_the_mean_size": 56.1, "mean_absolute_difference_in_changes_between_members_as_percent_of_their_mean_size": 88.1}, "HSE06-D3 against RPA+rSE": {"on_each_member's_sign": {"agree": 3, "disagree": 0}, "on_each_pair's_order": {"agree": 3, "disagree": 0}, "mean_difference": 0.00333, "mean_absolute_difference_as_percent_of_the_mean_size": 3.3, "mean_absolute_difference_in_changes_between_members_as_percent_of_their_mean_size": 8.5}, "ωB97M-V against RPA+rSE": {"on_each_member's_sign": {"agree": 3, "disagree": 0}, "on_each_pair's_order": {"agree": 3, "disagree": 0}, "mean_difference": -0.0167, "mean_absolute_difference_as_percent_of_the_mean_size": 2.4, "mean_absolute_difference_in_changes_between_members_as_percent_of_their_mean_size": 8.5}}}]}